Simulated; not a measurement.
{"formula": "BaMn3Ge2", "space_group": "P6_3/mmc", "property": "orbital make-up of the electronic states", "method": {"name": "r²SCAN, with Löwdin's projections of the states", "program": "our DFT code", "known_error": "In our tests on 61 crystals, our DFT code and VASP agreed within 0.05 eV on a centre and 1 point on a share nine times in ten, but another choice of orbitals often changes a share by 10 to 60% of itself, and typically moves a centre by 0.1 eV, or by 0.3 for an early metal's d and 0.7 for a metal's p."}, "notes": ["Our DFT code projects the states on free atoms' orbitals, made orthogonal by Löwdin's method, and our own script averages over energy, so counts and shares are approximate.", "A shell's centre is the mean energy of the middle 80% of its filled states, over all its element's atoms, and its marks are the means around their 10% and 90% points. Its count includes its share of the bonds, so a formally empty shell has one too.", "Energies are from the Fermi level, and states are counted down to −12 eV, or −17 for Ba 5p, Ge 4s and Ge 4p. A shell may have gaps between its marks, so its centre is a mean and needn't be a level. Weight in a distant band can pull a mark far out, and the centre too.", "Densities of states are of both spins, and are converged to about 5%, except beside narrow peaks and in dips. Those at the Fermi level are averaged over about 0.1 eV, so beside a steep edge they take in its tail.", "The rest of the states lies in shells that aren't named, such as most elements' outer s, or in no orbital, as between the atoms. Most metals' empty p shells aren't projected on, so their neighbours' counts and shares take in part of that weight.", "The empty d shell of Ba is projected on for the shares, and not for the counts.", "The d shell of Ba is wide enough to take in part of the neighbours' states, so its weight at the Fermi level can be too high.", "These states are calculated without spin–orbit coupling, which would split Ba 5p.", "The remaining notes are on the crystal's structure and ground state.", "r²SCAN can give a metal moments that are too large, or that the real one lacks, and can choose the wrong order.", "r²SCAN's large moments on Mn made several metals' volumes over 5% too large in our tests."], "caution": "The crystal's structure or ground state is in some doubt; see the notes after the results.", "structure": {"cell": {"a": 4.349, "c": 15.722}, "sites": [["Ba", "2b", 0, 0, 0.25], ["Mn", "2a", 0, 0, 0], ["Mn", "4f", "1/3", "2/3", 0.0651], ["Ge", "4f", "1/3", "2/3", 0.6032]], "relaxed_in": "r²SCAN", "starting_structure": "a guess, made by putting other elements into a known structure and scaling its cell"}, "values": {"filled_shells": {"Ba 5p": {"electrons_per_atom": 6.0, "centre_eV": -13.73, "lower_mark_eV": -14.0, "upper_mark_eV": -13.2}, "Mn 3d": {"electrons_per_atom": 5.5, "centre_eV": -3.36, "lower_mark_eV": -4.5, "upper_mark_eV": -1.3}, "Ge 4s": {"electrons_per_atom": 1.6, "centre_eV": -8.57, "lower_mark_eV": -9.8, "upper_mark_eV": -4.2}, "Ge 4p": {"electrons_per_atom": 3.8, "centre_eV": -2.51, "lower_mark_eV": -5.0, "upper_mark_eV": -0.7}}, "states_at_the_fermi_level_per_eV_per_atom": 0.34, "mean_states_per_eV_per_atom_in_ranges_from_the_fermi_level": {"−1.5 to 0 eV": 0.56, "−0.3 to 0 eV": 0.53, "0 to 0.3 eV": 0.37, "0 to 1.5 eV": 0.79}, "shares_at_the_fermi_level_percent": {"Mn 3d": 42, "Ge 4p": 28, "Ba 5d": 16, "Ge 4s": 1, "the rest": 13}, "states_at_the_fermi_level_per_eV_per_atom_of_its_element": {"Ba 5d": 0.32, "Mn 3d": 0.28, "Ge 4s": 0.009, "Ge 4p": 0.28}}, "ground_state": {"method": "r²SCAN", "program": "our DFT code", "energy_above_hull_meV_per_atom": 38, "magnetic_order": "ferrimagnetic", "kind_of_order_is_decided_in_this_method": false}, "notes_on_the_results": {"notes": ["Within 1.5 eV of the Fermi level the density of states, per eV and atom and averaged over about 0.1 eV, is highest (1.34) at the upper end of that range. Within 1.5 eV of the Fermi level it is lowest (0.27) at −0.50 eV.", "The remaining notes are on the crystal's structure and ground state.", "The magnetic order is undecided, since the lowest states are too close to rank with confidence."]}, "run_times": {"this_property": ["Our DFT code, r²SCAN single point with density of states, 2 runs (12 atoms, 300 k-points, 1,445-point k-mesh for the density of states, spin-polarised): 47 to 48 s each on 16 vCPUs (AMD EPYC).", "Of these, the runs added for the analysis of the shells (methods run: r²SCAN) used 13 vCPU-minutes.", "Of these, the runs added for the analysis of the Fermi level (methods run: r²SCAN) used 13 vCPU-minutes.", "A calculation may also rest on runs that weren't added for it."]}}